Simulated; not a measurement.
{"formula": "Hf10CuSb5", "space_group": "I422", "property": "Bader charges", "method": {"name": "r²SCAN, with Bader's analysis of the density", "program": "our DFT code", "known_error": "In our tests on over 100 crystals, our DFT code's and VASP's mean charges of an element differed by 0.01 e in the median, and by about 0.3 e at most, in perchlorates, where our DFT code's match a calculation with all the electrons."}, "notes": ["Sites are numbered by element in the order of the structure's list, and are given only where an element's atoms differ by 0.05 e or more.", "A Bader charge is not an oxidation state: in a salt it's usually smaller, and in an alloy it also counts how the atoms share the space.", "Our own script averages the atoms' charges, and gives any maximum of the density on a bond between two like atoms of a non-metal or metalloid to those atoms.", "Electrons between the atoms, as in an electride, count as an atom's unless the density has a maximum there.", "The values leave out spin–orbit coupling."], "structure": {"cell": {"a": 10.97, "c": 5.535}, "sites": [["Hf", "4c", 0, 0.5, 0], ["Hf", "16k", 0.0756, 0.2176, 0.2426], ["Cu", "2a", 0, 0, 0], ["Sb", "2b", 0, 0, 0.5], ["Sb", "8j", 0.1643, 0.6643, 0.25]], "relaxed_in": "r²SCAN", "starting_structure": "a guess, made by putting other elements into another crystal's structure, and relaxing or resizing it with learned potentials"}, "values": {"mean_charges_e": {"Hf": 0.97, "Cu": -1.33, "Sb": -1.68}, "charges_of_unlike_sites_e": {"Hf1": 0.8, "Hf2": 1.02, "Sb1": -1.62, "Sb2": -1.7}, "mean_basin_volumes_Å3": {"Hf": 17.3, "Cu": 18.4, "Sb": 28.2}}, "ground_state": {"method": "r²SCAN", "program": "our DFT code", "energy_above_hull_meV_per_atom": 0, "magnetic_order": "none"}, "run_times": {"this_property": ["Our DFT code, r²SCAN single point with Bader charges (16 atoms, 320 k-points): 94 s on 16 vCPUs (Intel Xeon)."]}}